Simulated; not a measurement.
{"material": "P-62m CaAgP(10-10) on R3m MoS₂(0001)", "family": "junctions of semiconductors and insulators", "design": {"substrate": "MoS2 R3m", "film": "CaAgP", "fit": 1}, "method": "One abrupt interface between two stoichiometric slabs in vacuum, at 0 K, with the film strained to the substrate. Indices are on the axes of each space group's standard setting. Each crystal was relaxed beforehand in r²SCAN+rVV10 in VASP. The learned potential PET-MAD ranked its faces and endings, and with D3 chose the arrangement, and but for magnetic metals and some other magnets set the film's thinning and inner displacements and each slab's far face, which DFT holds as they are. r²SCAN+rVV10 in our DFT code (PAW, 480 eV, dipole correction) relaxed up to 6 Å on each side of the interface, and the same atoms of each slab alone, for up to three pairs of endings. The values are those of the pair with the highest work of separation less the cost of its two cuts, which is the potential's less what the bare slabs gain in DFT. Band edges are those of the unstrained bulk crystals in HSE06, plus any spin–orbit shift from r²SCAN in VASP, lined up by the atoms' potentials in each slab's middle, and followed to the interface along any field there.", "check_against_measurements": {"summary": "The valence offsets were compared with published measurements on 103 pairs, whatever face was measured, and the conduction offsets on 40, many of them derived from measured gaps. They were 0.91 and 0.93 eV off (root mean square). Half of the valence offsets were within 0.38 eV, but 19 missed by over 1 eV, and the worst by 3.9 eV. Sorted afterwards, those with a face that is said to be made neutral by a partly filled plane, or with a warning of a field, did no better than predicting no change, and those with a gap of over 6 eV were about 1.2 eV off. The work and the dipole are unchecked. About a fifth of the library was added after this comparison: most of its magnets, ordered alloys and semimetals, every crystal of over 24 atoms, and those with Pr, Nd or a noble gas.", "properties": {"valence offset": {"bar": "missed, with a mean error in a change of 0.92 eV, against a bar of 0.35 and 1.76 for predicting no change", "least_change_taken_as_resolved": "0.95 eV"}, "conduction offset": {"bar": "missed, with a mean error in a change of 0.70 eV, against a bar of 0.35 and 1.42 for predicting no change", "least_change_taken_as_resolved": "0.95 eV"}}}, "known_limit": "Our DFT code often warns that a k-mesh, which is shifted off Γ, lacks the crystal's symmetry. For 107 bulk crystals with that warning, the HSE06 gaps were within 0.1 eV of VASP's. Its effect on the slabs is untested.", "warnings": ["Nothing tests how far the two crystals would react in time, or whether this interface could be grown. Other faces, endings or oxygen contents can give very different values."], "caution": "Some of these results are doubtful; see the notes after them.", "substrate": {"formula": "MoS2", "space_group": "R3m", "lattice_lengths_A": [3.178, 3.178, 18.608], "face": "(0001)", "cells_in_the_ending": 1, "outer_planes_before_relaxing": "S, Mo at 1.6 Å", "on_the_relaxed_bare_face": "each element's outermost atom lies at a depth of 0.0 Å for S and 1.6 Å for Mo", "hse06_gap_eV": 1.41, "r2scan_rvv10_gap_without_spin_orbit_coupling_eV": 1.02, "spin_orbit_coupling_included": true, "bare_ionisation_energy_eV": 5.74, "bare_electron_affinity_eV": 4.33}, "film": {"formula": "CaAgP", "space_group": "P-62m", "lattice_lengths_A": [7.004, 7.004, 4.173], "face": "(10-10)", "cells_in_the_ending": 1, "outer_planes_before_relaxing": "CaAgP, Ag at 1.5 Å, P at 2.0 Å, Ca at 2.5 Å", "on_the_relaxed_bare_face": "each element's outermost atom lies at a depth of 0.0 Å for Ca, 0.0 Å for P and 0.2 Å for Ag", "note": "The lattice lengths are the unstrained crystal's, and the bare levels the strained film's.", "hse06_gap_eV": 0.14, "r2scan_rvv10_gap_without_spin_orbit_coupling_eV": 0.08, "spin_orbit_coupling_included": true, "bare_ionisation_energy_eV": 3.21, "bare_electron_affinity_eV": 3.07}, "fit": "2 cells of CaAgP(10-10) on 7 of MoS₂(0001), with [1-21-3] along [41-50], in 61.2 Å² and 156 atoms; the film is strained by +4.0% and +0.7% in the plane and −1.4% along its normal", "values": {"valence_offset_eV": 1.16, "conduction_offset_eV": -0.11, "work_of_separation_J_per_m2": 0.71, "shortest_distance_across_A": 2.84, "interface_dipole_eV": -1.37, "alignment": "between types I and II, as the two conduction edges are nearly level"}, "standard_errors": {"valence_offset_eV": 0.2, "conduction_offset_eV": 0.2, "interface_dipole_eV": 0.2}, "definitions": {"valence_offset_eV": "The film's valence edge less the substrate's.", "conduction_offset_eV": "The film's conduction edge less the substrate's.", "work_of_separation_J_per_m2": "The energy to part the interface into two relaxed slabs, with the film still strained.", "shortest_distance_across_A": "The shortest distance between an atom of the substrate and one of the film.", "interface_dipole_eV": "How far joining raises the film's levels against the substrate's, from where a common vacuum level puts them.", "standard_errors": "Rough allowances for tied endings, a field in a slab, charge in r²SCAN's bands or a semimetal's gap on the k-mesh. They aren't statistical, and leave out the method's own error."}, "search": ["the learned potential PET-MAD, with D3's dispersion, relaxed 48 placings of 3 pairs of endings, and has a work of separation of 0.90 J/m² for this one", "MoS₂ ends, before relaxing and in one cell of its face, in S, Mo at 1.6 Å", "CaAgP ends, before relaxing and in one cell of its face, in CaAgP, Ag at 1.5 Å, P at 2.0 Å, Ca at 2.5 Å"], "other_endings": ["in the same DFT with CaAgP ending in Ag, P at 0.5 Å, Ca at 1.0 Å, Ca at 2.0 Å, which ranks 0.05 J/m² behind: valence offset +1.28 eV, conduction offset +0.01 eV, dipole −0.81 eV and work of separation 0.66 J/m², with a bare ionisation energy of 3.65 eV for CaAgP and Ag–S nearest across (its joined cell's furthest atom, of Ag, moved 0.38 Å; less sure, for a field in a slab and charge in r²SCAN's own bands)", "in the same DFT with CaAgP ending in Ca, P at 0.5 Å, Ag at 1.0 Å, CaAgP at 2.5 Å, which ranks 0.06 J/m² behind: valence offset +1.32 eV, conduction offset +0.05 eV, dipole −1.80 eV and work of separation 0.65 J/m², with a bare ionisation energy of 2.61 eV for CaAgP and Ca–S nearest across (its joined cell's furthest atom, of Ca, moved 0.41 Å; less sure, for a field in a slab and charge in r²SCAN's own bands)"], "bonding": "shortest distance across 2.84 Å (Ag–S, the film's atom first); contacts within 1.17 times their covalent radii and 0.7 Å of both atoms' shortest: Ag–S 1.6 per nm² at 2.84 Å, Ca–S 6.5 per nm² at 2.87–3.11 Å", "structure": {"cell_A": [[-1.589, 8.256, 0.0], [-6.355, -5.504, 0.0], [0.0, 0.0, 60.48]], "symbols": "S Mo S S Mo S S Mo S S Mo S S Mo S S Mo S S Mo S S Mo S S Mo S S Mo S S Mo S S Mo S S Mo S S Mo S S Mo S S Mo S S Mo S S Mo S S Mo S S Mo S S Mo S S Mo S S Mo S S Mo S S Mo S S Mo S S Mo S S Mo S Ag P Ca Ca P Ag Ca Ag P Ag P Ca Ca P Ag Ca Ag P Ag P Ca Ca P Ag Ca Ag P Ag P Ca Ca P Ag Ca Ag P Ag P Ca Ca P Ag Ca Ag P Ag P Ca Ca P Ag Ca Ag P Ag P Ca Ca P Ag Ca Ag P Ag P Ca Ca P Ag Ca Ag P", "substrate_atoms": 84, "positions_from_the_learned_potential_A": [[-3.18, -1.83, 7.14], [-3.18, 0.01, 8.7], [-3.18, -1.82, 10.25], [-4.77, -2.75, 13.29], [-4.77, -0.92, 14.84], [-4.77, -2.75, 16.4], [-4.77, -0.92, 19.49], [-3.18, -1.83, 21.04], [-4.77, -0.92, 22.6], [-3.16, -1.83, 25.61], [-3.16, 0.01, 27.16], [-3.18, -1.82, 28.71], [-4.77, 0.93, 7.14], [-4.77, 2.76, 8.7], [-4.77, 0.93, 10.25], [-6.36, 0.0, 13.29], [-6.36, 1.83, 14.84], [-6.36, 0.0, 16.4], [-6.36, 1.83, 19.49], [-4.77, 0.92, 21.04], [-6.36, 1.83, 22.6], [-4.75, 0.94, 25.61], [-4.74, 2.77, 27.18], [-4.72, 0.94, 28.73], [-1.59, 0.93, 7.14], [-1.59, 2.76, 8.7], [-1.59, 0.93, 10.25], [-3.18, 0.0, 13.29], [-3.18, 1.83, 14.84], [-3.18, 0.0, 16.4], [-3.18, 1.83, 19.49], [-1.59, 0.92, 21.04], [-3.18, 1.83, 22.6], [-1.56, 0.91, 25.6], [-1.57, 2.75, 27.16], [-1.58, 0.92, 28.73], [-3.18, 3.68, 7.14], [-3.18, 5.51, 8.7], [-3.18, 3.68, 10.25], [-4.77, 2.75, 13.29], [-4.77, 4.59, 14.84], [-4.77, 2.75, 16.4], [-4.77, 4.59, 19.49], [-3.18, 3.67, 21.04], [-4.77, 4.59, 22.6], [-3.15, 3.68, 25.61], [-3.15, 5.5, 27.18], [-3.14, 3.67, 28.72], [-6.36, 3.68, 7.14], [-4.77, -2.74, 8.7], [-6.36, 3.68, 10.25], [-0.0, 0.0, 13.29], [-6.36, -3.67, 14.84], [-7.94, 2.75, 16.4], [-6.36, -3.67, 19.49], [-6.36, 3.67, 21.04], [-6.36, -3.67, 22.6], [-6.34, 3.67, 25.62], [-4.75, -2.74, 27.17], [-6.34, 3.68, 28.73], [-6.36, -1.83, 7.14], [-6.36, 0.01, 8.7], [-6.36, -1.82, 10.25], [-1.59, 2.75, 13.29], [-1.59, 4.59, 14.84], [-1.59, 2.75, 16.4], [-1.59, 4.59, 19.49], [-6.36, -1.83, 21.04], [-1.59, 4.59, 22.6], [-6.33, -1.82, 25.61], [-6.33, 0.02, 27.16], [-6.33, -1.82, 28.7], [-1.59, 6.43, 7.14], [-0.0, 0.01, 8.7], [-1.59, 6.43, 10.25], [-3.18, 5.5, 13.29], [-1.59, -0.92, 14.84], [-3.18, 5.5, 16.4], [-1.59, -0.92, 19.49], [-1.59, 6.42, 21.04], [-1.59, -0.92, 22.6], [-1.57, 6.43, 25.61], [-7.93, 2.75, 27.18], [-1.57, 6.42, 28.77], [-2.02, 4.57, 53.34], [-7.57, 1.4, 53.12], [-1.0, 1.1, 52.85], [-3.68, 6.22, 51.59], [-4.85, -3.59, 51.23], [-7.31, 2.15, 50.65], [-0.68, 2.03, 49.22], [-1.86, 5.03, 49.19], [-1.64, -0.75, 49.11], [-7.32, 2.11, 47.7], [-2.45, 3.33, 47.21], [-3.74, 6.04, 46.73], [-0.96, 1.22, 45.69], [-7.61, 1.27, 45.21], [-2.16, 4.18, 44.72], [-1.87, -1.42, 43.22], [-7.02, 2.96, 43.22], [-6.81, -2.84, 43.22], [-2.16, 4.18, 41.72], [-7.61, 1.27, 41.22], [-0.96, 1.22, 40.75], [-3.74, 6.04, 39.71], [-4.83, -3.55, 39.23], [-7.32, 2.12, 38.73], [-0.68, 2.01, 37.24], [-1.86, 5.03, 37.24], [-1.65, -0.78, 37.24], [-7.32, 2.07, 35.75], [-2.45, 3.33, 35.33], [-3.75, 6.0, 34.72], [-0.97, 1.18, 33.86], [-7.58, 1.3, 33.14], [-2.15, 4.24, 32.8], [-1.83, -1.41, 31.19], [-6.9, 3.28, 31.48], [-4.38, 4.2, 31.58], [-4.4, -2.31, 53.34], [-3.6, 0.02, 53.12], [-4.97, 2.48, 52.85], [-6.06, -0.66, 51.59], [-2.47, 3.29, 51.23], [-3.34, 0.77, 50.65], [-4.65, 3.41, 49.22], [-4.25, -1.85, 49.19], [-5.61, 0.63, 49.11], [-3.35, 0.74, 47.7], [-4.83, -3.55, 47.21], [-6.12, -0.84, 46.73], [-4.93, 2.6, 45.69], [-3.64, -0.11, 45.21], [-4.54, -2.7, 44.72], [-5.84, -0.05, 43.22], [-3.05, 1.59, 43.22], [-4.43, 4.04, 43.22], [-4.54, -2.7, 41.72], [-3.64, -0.11, 41.22], [-4.93, 2.6, 40.75], [-6.12, -0.84, 39.71], [-2.45, 3.33, 39.23], [-3.35, 0.74, 38.73], [-4.65, 3.39, 37.24], [-4.24, -1.85, 37.24], [-5.62, 0.6, 37.24], [-3.38, 0.71, 35.74], [-4.83, -3.55, 35.33], [-6.14, -0.89, 34.7], [-4.93, 2.59, 33.8], [-3.65, -0.08, 33.12], [-4.5, -2.62, 32.8], [-5.94, -0.14, 31.11], [-2.98, 1.87, 31.48], [-6.8, -2.78, 31.66]], "relaxed_positions_A": [[-3.18, -1.83, 7.14], [-3.18, 0.01, 8.7], [-3.18, -1.82, 10.25], [-4.77, -2.75, 13.29], [-4.77, -0.92, 14.84], [-4.77, -2.75, 16.4], [-4.77, -0.92, 19.49], [-3.18, -1.83, 21.04], [-4.77, -0.92, 22.6], [-3.16, -1.85, 25.64], [-3.16, 0.0, 27.16], [-3.18, -1.82, 28.74], [-4.77, 0.93, 7.14], [-4.77, 2.76, 8.7], [-4.77, 0.93, 10.25], [-6.36, 0.0, 13.29], [-6.36, 1.83, 14.84], [-6.36, 0.0, 16.4], [-6.36, 1.83, 19.49], [-4.77, 0.92, 21.04], [-6.36, 1.83, 22.6], [-4.75, 0.94, 25.63], [-4.75, 2.78, 27.2], [-4.73, 0.93, 28.74], [-1.59, 0.93, 7.14], [-1.59, 2.76, 8.7], [-1.59, 0.93, 10.25], [-3.18, 0.0, 13.29], [-3.18, 1.83, 14.84], [-3.18, 0.0, 16.4], [-3.18, 1.83, 19.49], [-1.59, 0.92, 21.04], [-3.18, 1.83, 22.6], [-1.57, 0.93, 25.62], [-1.58, 2.76, 27.18], [-1.59, 0.92, 28.75], [-3.18, 3.68, 7.14], [-3.18, 5.51, 8.7], [-3.18, 3.68, 10.25], [-4.77, 2.75, 13.29], [-4.77, 4.59, 14.84], [-4.77, 2.75, 16.4], [-4.77, 4.59, 19.49], [-3.18, 3.67, 21.04], [-4.77, 4.59, 22.6], [-3.16, 3.68, 25.63], [-3.16, 5.49, 27.2], [-3.15, 3.66, 28.75], [-6.36, 3.68, 7.14], [-4.77, -2.74, 8.7], [-6.36, 3.68, 10.25], [0.0, 0.0, 13.29], [-6.36, -3.67, 14.84], [-7.94, 2.75, 16.4], [-6.36, -3.67, 19.49], [-6.36, 3.67, 21.04], [-6.36, -3.67, 22.6], [-6.34, 3.68, 25.64], [-4.76, -2.75, 27.19], [-6.35, 3.67, 28.75], [-6.36, -1.83, 7.14], [-6.36, 0.01, 8.7], [-6.36, -1.82, 10.25], [-1.59, 2.75, 13.29], [-1.59, 4.59, 14.84], [-1.59, 2.75, 16.4], [-1.59, 4.59, 19.49], [-6.36, -1.83, 21.04], [-1.59, 4.59, 22.6], [-6.34, -1.83, 25.62], [-6.34, 0.01, 27.17], [-6.34, -1.82, 28.72], [-1.59, 6.43, 7.14], [-0.0, 0.01, 8.7], [-1.59, 6.43, 10.25], [-3.18, 5.5, 13.29], [-1.59, -0.92, 14.84], [-3.18, 5.5, 16.4], [-1.59, -0.92, 19.49], [-1.59, 6.42, 21.04], [-1.59, -0.92, 22.6], [-1.58, 6.43, 25.64], [-7.93, 2.76, 27.19], [-1.57, 6.43, 28.78], [-2.03, 4.58, 53.38], [-7.58, 1.4, 53.16], [-1.01, 1.11, 52.89], [-3.69, 6.22, 51.63], [-4.86, -3.59, 51.28], [-7.33, 2.15, 50.69], [-0.69, 2.03, 49.27], [-1.87, 5.03, 49.23], [-1.65, -0.74, 49.16], [-7.33, 2.12, 47.75], [-2.46, 3.34, 47.25], [-3.75, 6.04, 46.78], [-0.97, 1.23, 45.73], [-7.62, 1.27, 45.26], [-2.17, 4.18, 44.76], [-1.88, -1.42, 43.26], [-7.04, 2.97, 43.26], [-6.83, -2.84, 43.26], [-2.17, 4.18, 41.76], [-7.62, 1.27, 41.27], [-0.97, 1.23, 40.79], [-3.75, 6.04, 39.75], [-4.84, -3.54, 39.28], [-7.33, 2.12, 38.78], [-0.69, 2.02, 37.28], [-1.87, 5.03, 37.28], [-1.66, -0.78, 37.28], [-7.33, 2.09, 35.78], [-2.46, 3.34, 35.35], [-3.76, 6.02, 34.77], [-0.98, 1.19, 33.87], [-7.6, 1.28, 33.18], [-2.15, 4.25, 32.87], [-1.84, -1.4, 31.24], [-6.9, 3.26, 31.51], [-4.38, 4.21, 31.58], [-4.41, -2.3, 53.38], [-3.61, 0.02, 53.16], [-4.98, 2.48, 52.89], [-6.07, -0.66, 51.63], [-2.48, 3.29, 51.28], [-3.35, 0.78, 50.69], [-4.66, 3.41, 49.27], [-4.26, -1.85, 49.23], [-5.62, 0.63, 49.16], [-3.36, 0.74, 47.75], [-4.84, -3.54, 47.25], [-6.13, -0.84, 46.78], [-4.94, 2.6, 45.73], [-3.65, -0.1, 45.26], [-4.55, -2.7, 44.76], [-5.85, -0.04, 43.26], [-3.07, 1.59, 43.26], [-4.44, 4.04, 43.26], [-4.55, -2.7, 41.76], [-3.65, -0.1, 41.27], [-4.94, 2.6, 40.79], [-6.13, -0.84, 39.75], [-2.46, 3.34, 39.28], [-3.36, 0.74, 38.78], [-4.66, 3.39, 37.28], [-4.26, -1.85, 37.28], [-5.63, 0.6, 37.28], [-3.38, 0.72, 35.78], [-4.84, -3.54, 35.34], [-6.14, -0.86, 34.78], [-4.94, 2.6, 33.83], [-3.67, -0.09, 33.15], [-4.53, -2.62, 32.85], [-5.94, -0.14, 31.18], [-3.0, 1.89, 31.52], [-6.83, -2.8, 31.62]], "largest_force_eV_per_A": 0.03}, "notes_on_the_results": {"warnings": ["In r²SCAN's narrower gaps the two crystals' bands overlap, so charge that passes between them may make the offsets too small."]}, "run_times": ["structure search with the learned potential PET-MAD and D3 (156 atoms): 214 s on 16 vCPUs (AMD EPYC).", "r²SCAN+rVV10 potentials and edges of a bulk crystal in our DFT code, 2 runs (3 to 9 atoms): 7 to 9 s each on 16 vCPUs (AMD EPYC).", "HSE06 band edges of a bulk crystal in our DFT code, 2 runs (3 to 9 atoms): 9 to 17 s each on 16 vCPUs (AMD EPYC).", "r²SCAN+rVV10 relaxation of a slab in our DFT code, 7 runs (72 to 156 atoms): 28 to 700 s each on 16 vCPUs (Intel Xeon).", "r²SCAN+rVV10 single point of a slab in our DFT code, 7 runs (72 to 156 atoms): 94 to 428 s each on 16 vCPUs (Intel Xeon)."]}